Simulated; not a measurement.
{"series": "Paramagnetic pairs with Ta on a site of Hf in Hf₀.₅Zr₀.₅O₂ in hafnia's polar orthorhombic form, with Hf and Zr in alternate (001) planes, at the charge +1", "what_changes": "its partner (a small v is a vacancy)", "about": "These values are gathered from the members' own records, and the series may have further members that aren't given here. A pair of members is compared in the methods that have both. The methods disagree on it if two put it in opposite orders, each by more than any stated margin, and it's otherwise too close to tell if one is within that margin. Signs are counted likewise. A percentage is null where the mean size is within the margin. Agreement between methods doesn't show that they're right.", "quantities": [{"quantity": "the principal hyperfine coupling of ¹⁷⁷Hf, for the shell and along the axis where it's largest in HSE06, in MHz", "methods_and_checks": ["These are calculated by DFT in VASP, in HSE06, a dielectric-dependent PBE0, r²SCAN and PBEsol, all at HSE06's static structure, with no spin–orbit coupling. Even in the hybrids, a small isotropic part can be off by tens of per cent or more for that reason, as each record's tests on radicals show. Each cell has one k-point. For the same spin density a coupling goes as 1/S. Against measured couplings, HSE06's median error in size was 7% for nuclei other than transition-metal guests' own, which passed our check, and 39% for those, which missed it: d³ and d⁵ ions were too small, and the d⁷ and d⁸ ions of Co, Ni and Cu too large."], "members": [{"member": "Al_Hf, S = 1/2", "note": "a small coupling of Zr is rough", "HSE06": -9.52, "DD-PBE0": -9.38, "r²SCAN": -9.92, "PBEsol": -8.9}, {"member": "Al_Zr, S = 1/2", "note": "a small coupling of Zr is rough; perhaps not the lowest state", "HSE06": -11.3, "DD-PBE0": -10.7, "r²SCAN": -11.1, "PBEsol": -9.27}, {"member": "Ga_Hf, S = 1/2", "note": "a small coupling of Zr is rough; perhaps not the lowest state", "HSE06": -12.6, "DD-PBE0": -12.2, "r²SCAN": -12.6, "PBEsol": -10.6}, {"member": "H_i, S = 1/2", "note": "a small coupling of Zr is rough; the PAW file's error in its metal's a is large; never the lowest charge", "HSE06": 4.54, "DD-PBE0": 4.55, "r²SCAN": 3.78, "PBEsol": 3.73}, {"member": "La_Hf, S = 1/2", "note": "a small coupling of Zr is rough; perhaps not the lowest state", "HSE06": -27.4, "DD-PBE0": -25.8, "r²SCAN": -23.5, "PBEsol": -18.9}, {"member": "La_Zr, S = 1/2", "note": "a small coupling of Zr is rough; perhaps not the lowest state", "HSE06": -26.9, "DD-PBE0": -25.3, "r²SCAN": -22.6, "PBEsol": -17.7}, {"member": "N_O, S = 1/2", "note": "on site 2 of O's 4 kinds (2 Hf and 1 Zr at a mean 2.11 Å in the crystal); a small coupling of Zr is rough; never the lowest charge", "HSE06": -16.7, "DD-PBE0": -16.2, "r²SCAN": -18.6, "PBEsol": -14.1}, {"member": "Sc_Hf, S = 1/2", "note": "a small coupling of Zr is rough", "HSE06": -16.5, "DD-PBE0": -16.0, "r²SCAN": -16.0, "PBEsol": -12.4}, {"member": "Y_Hf, S = 1/2", "note": "a small coupling of Zr is rough; perhaps not the lowest state", "HSE06": -23.9, "DD-PBE0": -22.7, "r²SCAN": -21.8, "PBEsol": -17.1}, {"member": "Y_Zr, S = 1/2", "note": "a small coupling of Zr is rough; perhaps not the lowest state", "HSE06": -21.9, "DD-PBE0": -21.0, "r²SCAN": -20.3, "PBEsol": -15.9}], "agreement": {"margin": 1.0, "all methods": {"on_each_member's_sign": {"agree": 10, "disagree": 0}, "on_each_pair's_order": {"agree": 41, "disagree": 0, "too_close_to_tell": 4}}, "DD-PBE0 against HSE06": {"on_each_member's_sign": {"agree": 10, "disagree": 0}, "on_each_pair's_order": {"agree": 43, "disagree": 0, "too_close_to_tell": 2}, "mean_difference": 0.745, "mean_absolute_difference_as_percent_of_the_mean_size": 4.4, "mean_absolute_difference_in_changes_between_members_as_percent_of_their_mean_size": 6.0}, "r²SCAN against HSE06": {"on_each_member's_sign": {"agree": 10, "disagree": 0}, "on_each_pair's_order": {"agree": 42, "disagree": 0, "too_close_to_tell": 3}, "mean_difference": 0.954, "mean_absolute_difference_as_percent_of_the_mean_size": 9.1, "mean_absolute_difference_in_changes_between_members_as_percent_of_their_mean_size": 21.2}, "PBEsol against HSE06": {"on_each_member's_sign": {"agree": 10, "disagree": 0}, "on_each_pair's_order": {"agree": 41, "disagree": 0, "too_close_to_tell": 4}, "mean_difference": 4.1, "mean_absolute_difference_as_percent_of_the_mean_size": 24.9, "mean_absolute_difference_in_changes_between_members_as_percent_of_their_mean_size": 36.5}}}, {"quantity": "the principal hyperfine coupling of ¹⁷O, for the shell and along the axis where it's largest in HSE06, in MHz", "methods_and_checks": ["These are calculated by DFT in VASP, in HSE06, a dielectric-dependent PBE0, r²SCAN and PBEsol, all at HSE06's static structure, with no spin–orbit coupling. Even in the hybrids, a small isotropic part can be off by tens of per cent or more for that reason, as each record's tests on radicals show. Each cell has one k-point. For the same spin density a coupling goes as 1/S. Against measured couplings, HSE06's median error in size was 7% for nuclei other than transition-metal guests' own, which passed our check, and 39% for those, which missed it: d³ and d⁵ ions were too small, and the d⁷ and d⁸ ions of Co, Ni and Cu too large."], "members": [{"member": "Al_Hf, S = 1/2", "note": "a small coupling of Zr is rough", "HSE06": -289.0, "DD-PBE0": -277.0, "r²SCAN": -311.0, "PBEsol": -207.0}, {"member": "Al_Zr, S = 1/2", "note": "a small coupling of Zr is rough; perhaps not the lowest state", "HSE06": -297.0, "DD-PBE0": -286.0, "r²SCAN": -321.0, "PBEsol": -213.0}, {"member": "Ga_Hf, S = 1/2", "note": "a small coupling of Zr is rough; perhaps not the lowest state", "HSE06": -293.0, "DD-PBE0": -281.0, "r²SCAN": -308.0, "PBEsol": -196.0}, {"member": "H_i, S = 1/2", "note": "a small coupling of Zr is rough; the PAW file's error in its metal's a is large; never the lowest charge", "HSE06": 8.72, "DD-PBE0": 8.34, "r²SCAN": 3.74, "PBEsol": 7.33}, {"member": "La_Hf, S = 1/2", "note": "a small coupling of Zr is rough; perhaps not the lowest state", "HSE06": -232.0, "DD-PBE0": -223.0, "r²SCAN": -243.0, "PBEsol": -177.0}, {"member": "La_Zr, S = 1/2", "note": "a small coupling of Zr is rough; perhaps not the lowest state", "HSE06": -234.0, "DD-PBE0": -225.0, "r²SCAN": -245.0, "PBEsol": -178.0}, {"member": "N_O, S = 1/2", "note": "on site 2 of O's 4 kinds (2 Hf and 1 Zr at a mean 2.11 Å in the crystal); a small coupling of Zr is rough; never the lowest charge", "HSE06": -34.1, "DD-PBE0": -33.7, "r²SCAN": -36.5, "PBEsol": -31.4}, {"member": "Sc_Hf, S = 1/2", "note": "a small coupling of Zr is rough", "HSE06": -288.0, "DD-PBE0": -276.0, "r²SCAN": -298.0, "PBEsol": -180.0}, {"member": "Y_Hf, S = 1/2", "note": "a small coupling of Zr is rough; perhaps not the lowest state", "HSE06": -234.0, "DD-PBE0": -223.0, "r²SCAN": -237.0, "PBEsol": -162.0}, {"member": "Y_Zr, S = 1/2", "note": "a small coupling of Zr is rough; perhaps not the lowest state", "HSE06": -258.0, "DD-PBE0": -245.0, "r²SCAN": -259.0, "PBEsol": -168.0}], "agreement": {"margin": 1.0, "all methods": {"on_each_member's_sign": {"agree": 10, "disagree": 0}, "on_each_pair's_order": {"agree": 38, "disagree": 4, "too_close_to_tell": 3}}, "DD-PBE0 against HSE06": {"on_each_member's_sign": {"agree": 10, "disagree": 0}, "on_each_pair's_order": {"agree": 42, "disagree": 0, "too_close_to_tell": 3}, "mean_difference": 8.9, "mean_absolute_difference_as_percent_of_the_mean_size": 4.1, "mean_absolute_difference_in_changes_between_members_as_percent_of_their_mean_size": 4.5}, "r²SCAN against HSE06": {"on_each_member's_sign": {"agree": 10, "disagree": 0}, "on_each_pair's_order": {"agree": 41, "disagree": 2, "too_close_to_tell": 2}, "mean_difference": -10.4, "mean_absolute_difference_as_percent_of_the_mean_size": 4.8, "mean_absolute_difference_in_changes_between_members_as_percent_of_their_mean_size": 8.4}, "PBEsol against HSE06": {"on_each_member's_sign": {"agree": 10, "disagree": 0}, "on_each_pair's_order": {"agree": 38, "disagree": 4, "too_close_to_tell": 3}, "mean_difference": 64.5, "mean_absolute_difference_as_percent_of_the_mean_size": 29.9, "mean_absolute_difference_in_changes_between_members_as_percent_of_their_mean_size": 38.0}}}, {"quantity": "the principal hyperfine coupling of ⁹¹Zr, for the shell and along the axis where it's largest in HSE06, in MHz", "methods_and_checks": ["These are calculated by DFT in VASP, in HSE06, a dielectric-dependent PBE0, r²SCAN and PBEsol, all at HSE06's static structure, with no spin–orbit coupling. Even in the hybrids, a small isotropic part can be off by tens of per cent or more for that reason, as each record's tests on radicals show. Each cell has one k-point. For the same spin density a coupling goes as 1/S. Against measured couplings, HSE06's median error in size was 7% for nuclei other than transition-metal guests' own, which passed our check, and 39% for those, which missed it: d³ and d⁵ ions were too small, and the d⁷ and d⁸ ions of Co, Ni and Cu too large."], "members": [{"member": "Al_Hf, S = 1/2", "note": "a small coupling of Zr is rough", "HSE06": 4.52, "DD-PBE0": 4.72, "r²SCAN": 3.91, "PBEsol": 3.49}, {"member": "Al_Zr, S = 1/2", "note": "a small coupling of Zr is rough; perhaps not the lowest state", "HSE06": 5.99, "DD-PBE0": 5.54, "r²SCAN": 6.11, "PBEsol": 5.51}, {"member": "Ga_Hf, S = 1/2", "note": "a small coupling of Zr is rough; perhaps not the lowest state", "HSE06": 5.81, "DD-PBE0": 5.69, "r²SCAN": 4.96, "PBEsol": 4.2}, {"member": "H_i, S = 1/2", "note": "a small coupling of Zr is rough; the PAW file's error in its metal's a is large; never the lowest charge", "HSE06": -12.0, "DD-PBE0": -12.4, "r²SCAN": -10.5, "PBEsol": -12.7}, {"member": "La_Hf, S = 1/2", "note": "a small coupling of Zr is rough; perhaps not the lowest state", "HSE06": -24.8, "DD-PBE0": -24.7, "r²SCAN": -23.0, "PBEsol": -19.9}, {"member": "La_Zr, S = 1/2", "note": "a small coupling of Zr is rough; perhaps not the lowest state", "HSE06": 17.6, "DD-PBE0": 16.2, "r²SCAN": 14.2, "PBEsol": 13.1}, {"member": "N_O, S = 1/2", "note": "on site 2 of O's 4 kinds (2 Hf and 1 Zr at a mean 2.11 Å in the crystal); a small coupling of Zr is rough; never the lowest charge", "HSE06": 9.82, "DD-PBE0": 9.35, "r²SCAN": 10.5, "PBEsol": 8.02}, {"member": "Sc_Hf, S = 1/2", "note": "a small coupling of Zr is rough", "HSE06": 8.4, "DD-PBE0": 8.12, "r²SCAN": 6.98, "PBEsol": 5.73}, {"member": "Y_Hf, S = 1/2", "note": "a small coupling of Zr is rough; perhaps not the lowest state", "HSE06": 5.36, "DD-PBE0": 4.96, "r²SCAN": 4.89, "PBEsol": 4.56}, {"member": "Y_Zr, S = 1/2", "note": "a small coupling of Zr is rough; perhaps not the lowest state", "HSE06": 3.5, "DD-PBE0": 3.14, "r²SCAN": 3.1, "PBEsol": 3.24}], "agreement": {"margin": 1.0, "all methods": {"on_each_member's_sign": {"agree": 10, "disagree": 0}, "on_each_pair's_order": {"agree": 36, "disagree": 0, "too_close_to_tell": 9}}, "DD-PBE0 against HSE06": {"on_each_member's_sign": {"agree": 10, "disagree": 0}, "on_each_pair's_order": {"agree": 39, "disagree": 0, "too_close_to_tell": 6}, "mean_difference": -0.358, "mean_absolute_difference_as_percent_of_the_mean_size": 4.3, "mean_absolute_difference_in_changes_between_members_as_percent_of_their_mean_size": 3.6}, "r²SCAN against HSE06": {"on_each_member's_sign": {"agree": 10, "disagree": 0}, "on_each_pair's_order": {"agree": 39, "disagree": 0, "too_close_to_tell": 6}, "mean_difference": -0.305, "mean_absolute_difference_as_percent_of_the_mean_size": 11.5, "mean_absolute_difference_in_changes_between_members_as_percent_of_their_mean_size": 13.7}, "PBEsol against HSE06": {"on_each_member's_sign": {"agree": 10, "disagree": 0}, "on_each_pair's_order": {"agree": 37, "disagree": 0, "too_close_to_tell": 8}, "mean_difference": -0.895, "mean_absolute_difference_as_percent_of_the_mean_size": 19.2, "mean_absolute_difference_in_changes_between_members_as_percent_of_their_mean_size": 19.7}}}]}